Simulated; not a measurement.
{"material": "I4/mcm KN₃(001) on I4/mmm Sr₂TiO₄(001)", "family": "junctions of semiconductors and insulators", "design": {"substrate": "Sr2TiO4", "film": "KN3", "fit": 1}, "method": "One abrupt interface between two stoichiometric slabs in vacuum, at 0 K, with the film strained to the substrate. Indices are on the axes of each space group's standard setting. Each crystal was relaxed beforehand in r²SCAN+rVV10 in VASP. The learned potential PET-MAD ranked its faces and endings, and with D3 chose the arrangement, and but for magnetic metals and some other magnets set the film's thinning and inner displacements and each slab's far face, which DFT holds as they are. r²SCAN+rVV10 in our DFT code (PAW, 480 eV, dipole correction) relaxed up to 6 Å on each side of the interface, and the same atoms of each slab alone, for up to three pairs of endings. The values are those of the pair with the highest work of separation less the cost of its two cuts, which is the potential's less what the bare slabs gain in DFT. Band edges are those of the unstrained bulk crystals in HSE06, plus any spin–orbit shift from r²SCAN in VASP, lined up by the atoms' potentials in each slab's middle, and followed to the interface along any field there.", "check_against_measurements": {"summary": "The valence offsets were compared with published measurements on 103 pairs, whatever face was measured, and the conduction offsets on 40, many of them derived from measured gaps. They were 0.91 and 0.93 eV off (root mean square). Half of the valence offsets were within 0.38 eV, but 19 missed by over 1 eV, and the worst by 3.9 eV. Sorted afterwards, those with a face that is said to be made neutral by a partly filled plane, or with a warning of a field, did no better than predicting no change, and those with a gap of over 6 eV were about 1.2 eV off. The work and the dipole are unchecked. About a fifth of the library was added after this comparison: most of its magnets, ordered alloys and semimetals, every crystal of over 24 atoms, and those with Pr, Nd or a noble gas.", "properties": {"valence offset": {"bar": "missed, with a mean error in a change of 0.92 eV, against a bar of 0.35 and 1.76 for predicting no change", "least_change_taken_as_resolved": "0.95 eV"}, "conduction offset": {"bar": "missed, with a mean error in a change of 0.70 eV, against a bar of 0.35 and 1.42 for predicting no change", "least_change_taken_as_resolved": "0.95 eV"}}}, "known_limit": "Our DFT code often warns that a k-mesh, which is shifted off Γ, lacks the crystal's symmetry. For 107 bulk crystals with that warning, the HSE06 gaps were within 0.1 eV of VASP's. Its effect on the slabs is untested.", "warnings": ["Nothing tests how far the two crystals would react in time, or whether this interface could be grown. Other faces, endings or oxygen contents can give very different values."], "caution": "Some of these results are doubtful; see the notes after them.", "substrate": {"formula": "Sr2TiO4", "space_group": "I4/mmm", "lattice_lengths_A": [3.881, 3.881, 12.579], "face": "(001)", "cells_in_the_ending": 1, "outer_planes_before_relaxing": "SrO, TiO₂ at 2.0 Å", "on_the_relaxed_bare_face": "each element's outermost atom lies at a depth of 0.0 Å for O, 0.2 Å for Sr and 1.9 Å for Ti", "hse06_gap_eV": 3.53, "r2scan_rvv10_gap_without_spin_orbit_coupling_eV": 2.43, "spin_orbit_coupling_included": true, "bare_ionisation_energy_eV": 4.85, "bare_electron_affinity_eV": 1.32}, "film": {"formula": "KN3", "space_group": "I4/mcm", "lattice_lengths_A": [6.058, 6.058, 6.907], "face": "(001)", "cells_in_the_ending": 1, "outer_planes_before_relaxing": "N₃, K₂ at 1.7 Å (the cut goes through a plane of N₆, and leaves it partly filled, with N₃)", "on_the_relaxed_bare_face": "each element's outermost atom lies at a depth of 0.0 Å for N and 1.3 Å for K", "note": "The lattice lengths are the unstrained crystal's, and the bare levels the strained film's.", "hse06_gap_eV": 5.52, "r2scan_rvv10_gap_without_spin_orbit_coupling_eV": 4.62, "spin_orbit_coupling_included": false, "bare_ionisation_energy_eV": 6.7, "bare_electron_affinity_eV": 1.18}, "fit": "2 cells of KN₃(001) on 5 of Sr₂TiO₄(001), with [110] along [2-10], in 75.3 Å² and 201 atoms; the film is strained by +1.3% and +1.3% in the plane and −0.6% along its normal", "values": {"valence_offset_eV": -1.01, "conduction_offset_eV": 0.97, "work_of_separation_J_per_m2": 0.42, "shortest_distance_across_A": 2.71, "interface_dipole_eV": 0.83, "alignment": "straddling (type I), with the lower conduction edge in Sr₂TiO₄ and the higher valence edge in Sr₂TiO₄"}, "standard_errors": {}, "definitions": {"valence_offset_eV": "The film's valence edge less the substrate's.", "conduction_offset_eV": "The film's conduction edge less the substrate's.", "work_of_separation_J_per_m2": "The energy to part the interface into two relaxed slabs, with the film still strained.", "shortest_distance_across_A": "The shortest distance between an atom of the substrate and one of the film.", "interface_dipole_eV": "How far joining raises the film's levels against the substrate's, from where a common vacuum level puts them."}, "search": ["the learned potential PET-MAD, with D3's dispersion, relaxed 32 placings, and has a work of separation of 0.55 J/m² for this one", "Sr₂TiO₄ ends, before relaxing and in one cell of its face, in SrO, TiO₂ at 2.0 Å", "KN₃ ends, before relaxing and in one cell of its face, in N₃, K₂ at 1.7 Å (the cut goes through a plane of N₆, and leaves it partly filled, with N₃)"], "other_endings": [], "bonding": "shortest distance across 2.71 Å (N–Sr, the film's atom first); contacts within 1.17 times their covalent radii and 0.7 Å of both atoms' shortest: N–Sr 5.3 per nm² at 2.71–2.73 Å", "structure": {"cell_A": [[3.881, 7.763, 0.0], [-7.763, 3.881, 0.0], [0.0, 0.0, 53.76]], "symbols": "O Sr Ti O O Sr O O Sr Ti O O Sr O O Sr Ti O O Sr O O Sr Ti O O Sr O O Sr Ti O O Sr O O Sr Ti O O Sr O O Sr Ti O O Sr O O Sr Ti O O Sr O O Sr Ti O O Sr O O Sr Ti O O Sr O O Sr Ti O O Sr O O Sr Ti O O Sr O O Sr Ti O O Sr O O Sr Ti O O Sr O O Sr Ti O O Sr O N N N K K N N N N N N K K N N N N N N K K N N N N N N K K N N N N N N K K N N N N N N K K N N N N N N K K N N N N N N K K N N N N N N K K N N N N N N K K N N N N N N K K N N N N N N K K N N N", "substrate_atoms": 105, "positions_from_the_learned_potential_A": [[-3.89, 3.88, 7.33], [-1.94, 5.83, 7.5], [-3.88, 3.89, 9.27], [-1.94, 3.88, 9.28], [-3.88, 5.82, 9.28], [-1.94, 5.82, 11.13], [-3.89, 3.88, 11.28], [-1.94, 5.82, 13.6], [-3.88, 3.88, 13.76], [-1.94, 5.82, 15.59], [-3.88, 5.82, 15.59], [-1.94, 3.88, 15.59], [-3.88, 3.88, 17.42], [-1.94, 5.82, 17.58], [-3.9, 3.89, 19.87], [-1.94, 5.82, 20.06], [-3.88, 3.88, 21.91], [-1.93, 3.88, 21.84], [-3.88, 5.82, 21.88], [-1.97, 5.82, 23.7], [0.02, 7.85, 23.83], [-3.89, 7.76, 7.33], [-1.94, 9.71, 7.5], [-3.88, 7.77, 9.27], [-1.94, 7.76, 9.28], [-3.88, 9.7, 9.28], [-1.94, 9.71, 11.13], [-3.89, 7.76, 11.28], [-1.94, 9.7, 13.6], [-3.88, 7.76, 13.76], [-1.94, 9.7, 15.59], [-3.88, 9.7, 15.59], [-1.94, 7.76, 15.59], [-3.88, 7.76, 17.42], [-1.94, 9.7, 17.58], [-3.88, 7.76, 19.87], [-1.94, 9.71, 20.06], [-3.88, 7.76, 21.89], [-1.94, 7.75, 21.88], [-3.87, 9.7, 21.88], [-1.95, 9.67, 23.7], [-3.78, 3.86, 23.83], [3.87, 7.76, 7.33], [-5.82, 5.83, 7.5], [-7.76, 3.89, 9.27], [-5.83, 3.88, 9.28], [-0.0, 1.94, 9.28], [-5.82, 5.82, 11.13], [3.88, 7.76, 11.28], [-5.82, 5.82, 13.6], [-7.76, 3.88, 13.76], [-5.82, 5.82, 15.59], [0.0, 1.94, 15.59], [-5.82, 3.88, 15.59], [-7.76, 3.88, 17.42], [-5.82, 5.82, 17.58], [-7.73, 3.87, 19.87], [-5.82, 5.81, 20.06], [3.88, 7.76, 21.91], [-5.82, 3.88, 21.95], [0.0, 1.93, 21.85], [-5.82, 5.85, 23.69], [-3.87, 7.76, 23.82], [-0.01, 3.88, 7.33], [1.95, 5.83, 7.5], [0.0, 3.89, 9.27], [1.94, 3.88, 9.28], [-0.0, 5.82, 9.28], [1.94, 5.82, 11.13], [-0.0, 3.88, 11.28], [1.94, 5.82, 13.6], [0.0, 3.88, 13.76], [1.94, 5.82, 15.59], [0.0, 5.82, 15.59], [-5.82, 7.76, 15.59], [0.0, 3.88, 17.42], [1.94, 5.82, 17.58], [0.02, 3.9, 19.87], [1.93, 5.82, 20.06], [-0.01, 3.88, 21.91], [-5.82, 7.76, 21.88], [0.0, 5.82, 21.94], [1.97, 5.82, 23.7], [3.79, 7.77, 23.83], [-0.01, 7.76, 7.33], [-1.94, 1.95, 7.5], [0.0, 7.77, 9.27], [1.94, 7.76, 9.28], [-0.0, 9.7, 9.28], [-1.94, 1.94, 11.13], [-0.0, 7.76, 11.28], [-1.94, 1.94, 13.6], [0.0, 7.76, 13.76], [-1.94, 1.94, 15.59], [-3.88, 1.94, 15.59], [1.94, 7.76, 15.59], [0.0, 7.76, 17.42], [-1.94, 1.94, 17.58], [-0.01, 7.74, 19.87], [-1.94, 1.94, 20.05], [0.0, 7.76, 21.91], [1.94, 7.76, 21.84], [-3.88, 1.94, 21.84], [-1.94, 1.93, 23.66], [-0.02, 3.79, 23.83], [-1.95, 1.9, 46.41], [-3.38, 8.78, 46.43], [1.42, 8.6, 46.4], [2.89, 6.73, 45.02], [-0.99, 8.67, 45.05], [-5.84, 3.82, 43.24], [-1.95, 1.88, 43.33], [0.49, 6.82, 43.25], [-2.46, 10.52, 43.25], [-4.96, 8.21, 43.32], [-0.89, 1.38, 43.33], [-0.98, 8.67, 41.53], [2.89, 6.73, 41.58], [-1.96, 1.88, 39.8], [-0.01, 5.76, 39.8], [-3.59, 8.84, 39.8], [1.62, 8.51, 39.8], [-6.97, 4.13, 39.8], [1.13, 5.45, 39.8], [2.9, 6.73, 38.04], [-0.99, 8.67, 38.13], [-0.02, 5.76, 36.37], [-1.95, 1.88, 36.37], [0.3, 6.9, 36.37], [-2.27, 10.45, 36.37], [-5.03, 8.01, 36.37], [-0.81, 1.57, 36.37], [-0.98, 8.67, 34.61], [2.89, 6.73, 34.7], [-1.96, 1.88, 32.94], [-0.01, 5.76, 32.94], [-3.59, 8.84, 32.94], [1.62, 8.51, 32.94], [-6.97, 4.13, 32.94], [1.13, 5.45, 32.93], [2.89, 6.74, 31.19], [-0.97, 8.67, 31.25], [-0.01, 5.78, 29.45], [-1.94, 1.9, 29.23], [0.52, 6.83, 29.44], [-2.43, 10.51, 29.59], [-4.94, 8.24, 29.4], [-0.87, 1.41, 29.23], [-0.96, 8.48, 27.72], [3.16, 6.75, 27.76], [-0.0, 5.81, 26.3], [-5.68, 5.04, 26.27], [1.16, 5.65, 26.31], [-3.89, 7.72, 46.41], [-1.44, 2.96, 46.43], [-4.4, 6.66, 46.4], [-2.93, 4.79, 45.02], [0.95, 2.85, 45.05], [-0.02, 5.76, 43.24], [-3.89, 7.71, 43.33], [-5.34, 4.88, 43.25], [-0.52, 4.7, 43.25], [-3.01, 2.39, 43.32], [-2.83, 7.2, 43.33], [0.96, 2.85, 41.53], [-2.93, 4.79, 41.58], [-3.9, 7.7, 39.8], [-5.83, 3.82, 39.8], [-1.64, 3.01, 39.8], [-4.21, 6.56, 39.8], [-1.15, 6.07, 39.8], [-4.69, 3.51, 39.8], [-2.92, 4.79, 38.04], [0.95, 2.85, 38.13], [-5.84, 3.82, 36.37], [-3.89, 7.7, 36.37], [-5.53, 4.96, 36.37], [-0.33, 4.62, 36.37], [-3.09, 2.19, 36.37], [-2.75, 7.39, 36.37], [0.96, 2.85, 34.61], [-2.93, 4.79, 34.7], [-3.9, 7.7, 32.94], [-5.83, 3.82, 32.94], [-1.64, 3.01, 32.94], [-4.21, 6.56, 32.94], [-1.15, 6.07, 32.94], [-4.69, 3.51, 32.93], [-2.91, 4.79, 31.18], [0.95, 2.86, 31.24], [-5.83, 3.82, 29.58], [-3.89, 7.71, 29.41], [-5.35, 4.89, 29.56], [-0.54, 4.73, 29.45], [-3.01, 2.39, 29.22], [-2.84, 7.18, 29.4], [0.93, 3.12, 27.71], [-3.18, 4.82, 27.73], [-5.82, 3.88, 26.28], [-1.17, 5.97, 26.31], [-2.07, 10.48, 26.3]], "relaxed_positions_A": [[-3.89, 3.88, 7.33], [-1.94, 5.83, 7.5], [-3.88, 3.89, 9.27], [-1.94, 3.88, 9.28], [-3.88, 5.82, 9.28], [-1.94, 5.82, 11.13], [-3.89, 3.88, 11.28], [-1.94, 5.82, 13.6], [-3.88, 3.88, 13.76], [-1.94, 5.82, 15.59], [-3.88, 5.82, 15.59], [-1.94, 3.88, 15.59], [-3.88, 3.88, 17.42], [-1.94, 5.82, 17.58], [-3.89, 3.89, 19.88], [-1.94, 5.82, 20.03], [-3.88, 3.88, 21.89], [-1.93, 3.88, 21.86], [-3.89, 5.82, 21.87], [-1.96, 5.82, 23.65], [-0.01, 7.83, 23.85], [-3.89, 7.76, 7.33], [-1.94, 9.71, 7.5], [-3.88, 7.77, 9.27], [-1.94, 7.76, 9.28], [-3.88, 9.7, 9.28], [-1.94, 9.71, 11.13], [-3.89, 7.76, 11.28], [-1.94, 9.7, 13.6], [-3.88, 7.76, 13.76], [-1.94, 9.7, 15.59], [-3.88, 9.7, 15.59], [-1.94, 7.76, 15.59], [-3.88, 7.76, 17.42], [-1.94, 9.7, 17.58], [-3.88, 7.76, 19.88], [-1.94, 9.71, 20.03], [-3.88, 7.76, 21.88], [-1.94, 7.76, 21.87], [-3.88, 9.7, 21.87], [-1.94, 9.68, 23.65], [-3.81, 3.89, 23.84], [3.87, 7.76, 7.33], [-5.82, 5.83, 7.5], [-7.76, 3.89, 9.27], [-5.83, 3.88, 9.28], [-0.0, 1.94, 9.28], [-5.82, 5.82, 11.13], [3.88, 7.76, 11.28], [-5.82, 5.82, 13.6], [-7.76, 3.88, 13.76], [-5.82, 5.82, 15.59], [0.0, 1.94, 15.59], [-5.82, 3.88, 15.59], [-7.76, 3.88, 17.42], [-5.82, 5.82, 17.58], [-7.75, 3.87, 19.88], [-5.82, 5.82, 20.03], [3.88, 7.76, 21.89], [-5.82, 3.88, 21.91], [-0.0, 1.93, 21.86], [-5.82, 5.84, 23.65], [-3.88, 7.76, 23.83], [-0.01, 3.88, 7.33], [1.95, 5.83, 7.5], [0.0, 3.89, 9.27], [1.94, 3.88, 9.28], [-0.0, 5.82, 9.28], [1.94, 5.82, 11.13], [-0.0, 3.88, 11.28], [1.94, 5.82, 13.6], [0.0, 3.88, 13.76], [1.94, 5.82, 15.59], [0.0, 5.82, 15.59], [-5.82, 7.76, 15.59], [0.0, 3.88, 17.42], [1.94, 5.82, 17.58], [0.01, 3.89, 19.88], [1.94, 5.82, 20.03], [0.0, 3.88, 21.89], [-5.82, 7.77, 21.87], [-0.0, 5.82, 21.92], [1.96, 5.82, 23.65], [3.81, 7.75, 23.84], [-0.01, 7.76, 7.33], [-1.94, 1.95, 7.5], [0.0, 7.77, 9.27], [1.94, 7.76, 9.28], [-0.0, 9.7, 9.28], [-1.94, 1.94, 11.13], [-0.0, 7.76, 11.28], [-1.94, 1.94, 13.6], [0.0, 7.76, 13.76], [-1.94, 1.94, 15.59], [-3.88, 1.94, 15.59], [1.94, 7.76, 15.59], [0.0, 7.76, 17.42], [-1.94, 1.94, 17.58], [-0.01, 7.75, 19.88], [-1.94, 1.94, 20.03], [-0.0, 7.76, 21.89], [1.93, 7.76, 21.86], [-3.88, 1.95, 21.86], [-1.94, 1.94, 23.63], [0.01, 3.81, 23.85], [-1.95, 1.93, 46.14], [-3.38, 8.81, 46.16], [1.42, 8.63, 46.13], [2.89, 6.76, 44.75], [-1.0, 8.7, 44.78], [-5.84, 3.85, 42.97], [-1.96, 1.91, 43.06], [0.48, 6.85, 42.98], [-2.47, 10.55, 42.97], [-4.96, 8.24, 43.05], [-0.9, 1.4, 43.06], [-0.99, 8.7, 41.26], [2.89, 6.76, 41.31], [-1.96, 1.9, 39.53], [-0.01, 5.79, 39.53], [-3.59, 8.86, 39.53], [1.61, 8.53, 39.53], [-6.97, 4.15, 39.53], [1.12, 5.48, 39.53], [2.89, 6.76, 37.77], [-0.99, 8.7, 37.86], [-0.02, 5.79, 36.1], [-1.96, 1.9, 36.1], [0.29, 6.92, 36.1], [-2.27, 10.47, 36.1], [-5.03, 8.04, 36.1], [-0.82, 1.6, 36.09], [-0.99, 8.7, 34.34], [2.89, 6.76, 34.43], [-1.96, 1.9, 32.67], [-0.01, 5.79, 32.67], [-3.59, 8.86, 32.67], [1.61, 8.53, 32.67], [-6.97, 4.15, 32.67], [1.12, 5.48, 32.66], [2.88, 6.76, 30.9], [-0.99, 8.7, 30.97], [-0.02, 5.79, 29.38], [-1.95, 1.91, 29.02], [0.48, 6.86, 29.37], [-2.46, 10.54, 29.44], [-4.95, 8.26, 29.11], [-0.87, 1.43, 29.01], [-0.82, 8.32, 27.38], [3.36, 6.84, 27.4], [-0.0, 5.82, 26.25], [-5.92, 5.05, 26.24], [1.17, 5.89, 26.27], [-3.89, 7.75, 46.14], [-1.44, 2.99, 46.16], [-4.41, 6.69, 46.13], [-2.94, 4.82, 44.75], [0.95, 2.88, 44.78], [-0.02, 5.79, 42.97], [-3.9, 7.73, 43.06], [-5.34, 4.91, 42.98], [-0.53, 4.72, 42.97], [-3.02, 2.41, 43.05], [-2.84, 7.23, 43.06], [0.95, 2.88, 41.26], [-2.93, 4.82, 41.31], [-3.9, 7.73, 39.53], [-5.84, 3.85, 39.53], [-1.65, 3.04, 39.53], [-4.21, 6.59, 39.53], [-1.15, 6.09, 39.53], [-4.7, 3.54, 39.53], [-2.93, 4.82, 37.77], [0.95, 2.87, 37.86], [-5.84, 3.85, 36.1], [-3.9, 7.73, 36.1], [-5.53, 4.98, 36.1], [-0.33, 4.65, 36.1], [-3.09, 2.21, 36.1], [-2.76, 7.42, 36.09], [0.95, 2.88, 34.34], [-2.93, 4.82, 34.43], [-3.9, 7.73, 32.67], [-5.84, 3.85, 32.67], [-1.65, 3.04, 32.67], [-4.21, 6.59, 32.67], [-1.15, 6.09, 32.67], [-4.7, 3.54, 32.66], [-2.91, 4.82, 30.9], [0.96, 2.88, 30.96], [-5.83, 3.84, 29.44], [-3.9, 7.73, 29.12], [-5.32, 4.9, 29.43], [-0.52, 4.73, 29.37], [-3.02, 2.39, 29.02], [-2.85, 7.2, 29.12], [0.79, 3.3, 27.36], [-3.35, 4.76, 27.42], [-5.82, 3.88, 26.23], [-1.17, 5.74, 26.27], [-1.82, 10.48, 26.25]], "largest_force_eV_per_A": 0.212}, "notes_on_the_results": {"warnings": ["KN₃'s bare levels, and so the dipole, are those of its partly filled plane, and may be far from a real surface's. So may the line-up, where the crystals hardly bond.", "The joined cell has rearranged, moving an atom of N in KN₃ by 1.4 Å, and another search could end elsewhere.", "In the joined cell, through much of the slab of KN₃, some distances between neighbours have changed by about 0.3 Å beyond any strain, so it may no longer have the structure that is named."]}, "run_times": ["structure search with the learned potential PET-MAD and D3 (201 atoms): 700 s on 16 vCPUs (AMD EPYC).", "r²SCAN+rVV10 potentials and edges of a bulk crystal in our DFT code, 2 runs (7 to 8 atoms): 4 s each on 16 vCPUs (AMD EPYC).", "HSE06 band edges of a bulk crystal in our DFT code, 2 runs (7 to 8 atoms): 5 to 11 s each on 16 vCPUs (AMD EPYC).", "r²SCAN+rVV10 relaxation of a slab in our DFT code, 3 runs (96 to 201 atoms): 66 to 2,057 s each on 16 vCPUs (AMD EPYC, Intel Xeon).", "r²SCAN+rVV10 single point of a slab in our DFT code (201 atoms): 203 s on 60 vCPUs (Intel Xeon).", "r²SCAN+rVV10 single point of a slab in our DFT code, 2 runs (96 to 105 atoms): 146 to 183 s each on 16 vCPUs (Intel Xeon)."]}